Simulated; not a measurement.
{"formula": "BaAg4S3", "space_group": "Cmcm", "property": "orbital make-up of the electronic states", "method": {"name": "r²SCAN, with Löwdin's projections of the states", "program": "our DFT code", "known_error": "In our tests on 61 crystals, our DFT code and VASP agreed within 0.05 eV on a centre and 1 point on a share nine times in ten, but another choice of orbitals often changes a share by 10 to 60% of itself, and typically moves a centre by 0.1 eV, or by 0.3 for an early metal's d and 0.7 for a metal's p."}, "notes": ["Our DFT code projects the states on free atoms' orbitals, made orthogonal by Löwdin's method, and our own script averages over energy, so counts and shares are approximate.", "A shell's centre is the mean energy of the middle 80% of its filled states, over all its element's atoms, and its marks are the means around their 10% and 90% points. Its count includes its share of the bonds, so a formally empty shell has one too.", "Energies are from the valence-band top, and states are counted down to −12 eV, or −17 for Ba 5p and S 3p. A shell may have gaps between its marks, so its centre is a mean and needn't be a level. Weight in a distant band can pull a mark far out, and the centre too.", "The shares of the highest filled and the lowest empty state are means over any states that are degenerate with them. Those within 0.3 eV can differ, since a flatter band nearby can outweigh that state.", "The empty d shell of Ba is projected on for the shares, and not for the counts.", "The d shell of Ba is wide enough to take in part of the neighbours' states, so its weight in the filled states can be too high.", "These states are calculated without spin–orbit coupling, which would split Ba 5p.", "The remaining notes are on the crystal's structure and ground state.", "r²SCAN puts Cu's and Ag's filled d levels too high, so such a compound's gap is typically 0.6 to 1.1 eV too narrow, and can close."], "caution": "Some of these results are doubtful; see the notes after them.", "values": {"filled_shells": {"Ag 4d": {"electrons_per_atom": 9.8, "centre_eV": -3.99, "lower_mark_eV": -5.2, "upper_mark_eV": -2.3}, "Ba 5p": {"electrons_per_atom": 6.0, "centre_eV": -13.06, "lower_mark_eV": -13.7, "upper_mark_eV": -12.3}, "S 3p": {"electrons_per_atom": 5.1, "centre_eV": -2.81, "lower_mark_eV": -5.4, "upper_mark_eV": -0.8}}, "shares_within_0.3_eV_of_the_valence_band_top_percent": {"S 3p": 68, "Ag 4d": 28, "Ba 5d": 1, "the rest": 3}, "shares_within_0.3_eV_of_the_conduction_band_bottom_percent": {"S 3p": 32, "Ag 4d": 7, "Ba 5d": 7, "the rest": 53}, "shares_of_the_highest_filled_state_percent": {"S 3p": 72, "Ag 4d": 26, "the rest": 2}, "shares_of_the_lowest_empty_state_percent": {"S 3p": 26, "Ag 4d": 10, "the rest": 64}}, "structure": {"cell": {"a": 4.302, "b": 14.518, "c": 11.358}, "sites": [["Ag", "8f", 0, 0.0036, 0.128], ["Ag", "8f", 0, 0.3897, 0.5222], ["Ba", "4c", 0, 0.2553, 0.25], ["S", "4c", 0, 0.5825, 0.25], ["S", "8f", 0, 0.1606, 0.5687]], "relaxed_in": "r²SCAN", "starting_structure": "a guess, made by putting other elements into another crystal's structure, and relaxing or resizing it with learned potentials"}, "ground_state": {"method": "r²SCAN", "program": "our DFT code", "energy_above_hull_meV_per_atom": 33, "magnetic_order": "none"}, "notes_on_the_results": {"notes": ["The highest energy at which Ba 5p holds most of the states is −12.87 eV, with no empty range between that and the next filled states.", "The rest of the states lies in shells that aren't named, such as most elements' outer s, or in no orbital, as between the atoms. At the conduction-band bottom it is so large that the named shells are a poor description. Most metals' empty p shells aren't projected on, so their neighbours' counts and shares take in part of that weight."]}, "run_times": {"this_property": ["Our DFT code, r²SCAN single point with density of states, 2 runs (16 atoms, 147 k-points, 980-point k-mesh for the density of states): 40 to 48 s each on 16 vCPUs (AMD EPYC).", "Of these, the runs added for the analysis of the shells (methods run: r²SCAN) used 11 vCPU-minutes.", "Of these, the runs added for the analysis of the band edges (methods run: r²SCAN) used 13 vCPU-minutes.", "A calculation may also rest on runs that weren't added for it."]}}